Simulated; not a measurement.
{"material": "Fd-3m TiW(100) [bcc (100)] on Cmc2₁ Si₂N₂O(110)", "family": "metals on semiconductors and insulators", "design": {"substrate": "Si2N2O", "film": "TiW", "fit": 1}, "method": "One abrupt interface between two stoichiometric slabs in vacuum, at 0 K, with the film strained to the substrate. Indices are on the axes of each space group's standard setting. Each crystal was relaxed beforehand in r²SCAN+rVV10 in VASP. The learned potential PET-MAD ranked its faces and endings, and with D3 chose the arrangement, and but for magnetic metals and some other magnets set the film's thinning and inner displacements and each slab's far face, which DFT holds as they are. r²SCAN+rVV10 in our DFT code (PAW, 480 eV, dipole correction) relaxed up to 6 Å on each side of the interface, and the same atoms of each slab alone, for up to three pairs of endings. The values are those of the pair with the highest work of separation less the cost of its two cuts, which is the potential's less what the bare slabs gain in DFT. Band edges are those of the unstrained bulk crystals in HSE06, plus any spin–orbit shift from r²SCAN in VASP, lined up by the atoms' potentials in each slab's middle, and followed to the interface along any field there.", "check_against_measurements": {"summary": "The barriers were compared with published measurements on 249 pairs, whatever face was measured and with a pair's two barriers related by its measured gap, and were 0.45 eV off for electrons and 0.53 for holes (root mean square), with the largest misses on wide gaps. Their differences between two substrates under one metal beat predicting none, though for electrons only narrowly without the gaps of over 5 eV, but those between two metals on one substrate didn't: they were 0.44 eV off against 0.38, though 70% of those measured at 0.2 eV or more had the right sign. The works were compared with those of 62 pairs, mostly from liquid drops on ceramics or glass and then raised by 28% (the median by which the solid metals' calculated surface energies exceed their liquids' measured surface tensions), and were 0.76 J/m² too high on average, most of all on nitrides, SiC and diamond, and their differences were worse than predicting none (1.04 against 0.54 J/m²). The dipole is unchecked. Where two metals' barriers were calculated to differ by 0.65 eV or more, the measured difference was typically a third of that, so a ranking of metals is the calculation's, and may not hold in real contacts. The 25 electron barriers that were calculated at 0.6 eV or less, with 1.5 eV or more for holes, were 0.5 eV too low on average. About a fifth of the library was added after this comparison: most of its magnets, ordered alloys and semimetals, every crystal of over 24 atoms, and those with Pr, Nd or a noble gas. Eleven electron barriers with those metals, seven of them Cr's, were then 0.77 eV off, or 0.43 without Cr on BN, which was 2.2 eV too low. Three more were stopped unfinished.", "properties": {"electron barrier": {"bar": "missed, with an error in a change of substrate of 0.63 eV, against a bar of 0.40 and 1.31 for predicting no change", "least_change_taken_as_resolved": "0.65 eV"}, "hole barrier": {"bar": "missed, with an error in a change of substrate of 0.80 eV, against a bar of 0.40 and 1.71 for predicting no change", "least_change_taken_as_resolved": "0.8 eV"}}, "failed": {"a barrier's change between two metals on one substrate": "an error of 0.44 eV, against a bar of 0.40 and 0.38 for predicting no change", "work of separation": "an error in a change of 1.04 J/m², against a bar of 0.45 and 0.54 for predicting no change"}}, "known_limit": "Against measurements of liquid metals on crystals with a gap, this method's works of separation did worse than predicting no change. They are those of ideal, clean faces, and can be many times the measured ones, above all on diamond, SiC and nitrides.", "warnings": ["TiW is a small ordered cell, which stands for a crystal whose mixed atoms are usually disordered.", "Nothing tests how far the two crystals would react in time, or whether this interface could be grown. Other faces, endings or oxygen contents can give very different values."], "substrate": {"formula": "Si2N2O", "space_group": "Cmc2_1", "lattice_lengths_A": [8.874, 5.489, 4.849], "face": "(110)", "cells_in_the_ending": 1, "outer_planes_before_relaxing": "SiN, O at 0.6 Å, N at 1.2 Å, Si₂ at 1.6 Å", "on_the_relaxed_bare_face": "each element's outermost atom lies at a depth of 0.0 Å for N, 0.4 Å for Si and 0.5 Å for O", "hse06_gap_eV": 6.65, "r2scan_rvv10_gap_without_spin_orbit_coupling_eV": 5.54, "spin_orbit_coupling_included": false, "bare_ionisation_energy_eV": 7.82, "bare_electron_affinity_eV": 1.17}, "film": {"formula": "TiW", "space_group": "Fd-3m", "lattice_lengths_A": [6.341, 6.341, 6.341], "face": "(100)", "cells_in_the_ending": 1, "outer_planes_before_relaxing": "TiW, TiW at 1.6 Å", "on_the_relaxed_bare_face": "each element's outermost atom lies at a depth of 0.0 Å for Ti and 0.3 Å for W", "note": "The lattice lengths are the unstrained crystal's, and the bare levels the strained film's.", "bare_work_function_eV": 3.83}, "fit": "5 cells of TiW(100) on 4 of Si₂N₂O(110), with [031] along [001], in 101.2 Å² and 240 atoms; the film is strained by +4.1% and −3.3% in the plane and −0.2% along its normal", "values": {"electron_barrier_eV": 3.21, "hole_barrier_eV": 3.44, "work_of_separation_J_per_m2": 2.7, "shortest_distance_across_A": 2.0, "interface_dipole_eV": -0.55}, "standard_errors": {}, "definitions": {"electron_barrier_eV": "The substrate's conduction edge less the Fermi level.", "hole_barrier_eV": "The Fermi level less the substrate's valence edge.", "work_of_separation_J_per_m2": "The energy to part the interface into two relaxed slabs, with the film still strained.", "shortest_distance_across_A": "The shortest distance between an atom of the substrate and one of the film.", "interface_dipole_eV": "How far joining raises the film's levels against the substrate's, from where a common vacuum level puts them."}, "search": ["the learned potential PET-MAD, with D3's dispersion, relaxed 32 placings, and has a work of separation of 2.92 J/m² for this one", "Si₂N₂O ends, before relaxing and in one cell of its face, in SiN, O at 0.6 Å, N at 1.2 Å, Si₂ at 1.6 Å", "TiW ends, before relaxing and in one cell of its face, in TiW, TiW at 1.6 Å", "TiW's indices are on its ordered cell's axes, and its (100) is the (100) face of its parent bcc"], "other_endings": [], "bonding": "shortest distance across 2.00 Å (Ti–N, the film's atom first); contacts within 1.17 times their covalent radii and 0.7 Å of both atoms' shortest: Ti–N 4.9 per nm² at 2.00–2.66 Å, Ti–O 1.0 per nm² at 2.17 Å, W–N 3.0 per nm² at 2.17–2.48 Å, W–Si 5.9 per nm² at 2.37–3.11 Å, Ti–Si 5.9 per nm² at 2.40–3.02 Å, W–O 1.0 per nm² at 2.45 Å", "structure": {"cell_A": [[9.698, 0.0, 0.0], [0.0, 10.435, 0.0], [0.0, 0.0, 43.2]], "symbols": "N Si O N Si Si N O Si N N Si O N Si Si N O Si N N Si O N Si Si N O Si N N Si O N Si Si N O Si N N Si O N Si Si N O Si N N Si O N Si Si N O Si N N Si O N Si Si N O Si N N Si O N Si Si N O Si N N Si O N Si Si N O Si N N Si O N Si Si N O Si N N Si O N Si Si N O Si N N Si O N Si Si N O Si N N Si O N Si Si N O Si N N Si O N Si Si N O Si N N Si O N Si Si N O Si N N Si O N Si Si N O Si N Ti W Ti W Ti W Ti W Ti W Ti W Ti W Ti W Ti W Ti W Ti W Ti W Ti W Ti W Ti W Ti W Ti W Ti W Ti W Ti W Ti W Ti W Ti W Ti W Ti W Ti W Ti W Ti W Ti W Ti W Ti W Ti W Ti W Ti W Ti W Ti W Ti W Ti W Ti W Ti W", "substrate_atoms": 160, "positions_from_the_learned_potential_A": [[0.73, 2.26, 6.65], [2.23, 2.62, 7.07], [2.81, 4.1, 7.18], [3.18, 1.46, 7.81], [4.88, 1.68, 8.05], [2.43, 5.22, 8.33], [0.75, 0.19, 8.62], [0.22, 2.77, 9.28], [4.85, 4.31, 9.73], [3.17, 4.71, 9.79], [0.75, 4.51, 11.27], [2.42, 4.88, 11.34], [2.68, 1.17, 11.87], [3.17, 3.77, 12.43], [4.85, 4.01, 12.74], [2.42, 2.33, 12.98], [0.75, 2.56, 13.3], [0.25, 5.16, 13.86], [4.85, 1.45, 14.39], [3.17, 1.84, 14.46], [0.75, 1.61, 15.93], [2.42, 1.99, 16.0], [2.68, 3.5, 16.54], [3.17, 0.89, 17.1], [4.85, 1.12, 17.41], [2.42, 4.66, 17.65], [0.75, 4.89, 17.97], [0.25, 2.27, 18.53], [4.85, 3.78, 19.04], [3.18, 4.18, 19.13], [0.74, 4.02, 20.61], [2.43, 4.35, 20.67], [2.71, 0.58, 21.17], [3.23, 3.22, 21.74], [4.91, 3.38, 22.04], [2.44, 1.78, 22.23], [0.78, 2.02, 22.43], [0.2, 4.55, 23.32], [4.7, 0.95, 23.94], [3.05, 1.43, 23.81], [0.73, 7.48, 6.65], [2.23, 7.84, 7.07], [2.81, 9.32, 7.18], [3.18, 6.68, 7.81], [4.88, 6.9, 8.05], [2.43, 0.01, 8.33], [0.75, 5.41, 8.62], [0.22, 7.99, 9.28], [4.85, 9.53, 9.73], [3.17, 9.93, 9.79], [0.75, 9.72, 11.27], [2.42, 10.1, 11.34], [2.68, 6.39, 11.87], [3.17, 8.99, 12.43], [4.85, 9.22, 12.74], [2.42, 7.55, 12.98], [0.75, 7.78, 13.3], [0.25, 10.38, 13.86], [4.85, 6.67, 14.39], [3.17, 7.06, 14.46], [0.75, 6.82, 15.93], [2.42, 7.21, 16.0], [2.68, 8.72, 16.54], [3.17, 6.1, 17.1], [4.85, 6.34, 17.41], [2.42, 9.88, 17.65], [0.75, 10.11, 17.97], [0.25, 7.49, 18.53], [4.85, 9.01, 19.06], [3.17, 9.37, 19.12], [0.76, 9.05, 20.56], [2.41, 9.51, 20.65], [2.67, 5.84, 21.25], [3.13, 8.43, 21.78], [4.79, 8.7, 22.06], [2.42, 6.96, 22.39], [0.74, 7.18, 22.81], [0.48, 9.78, 23.01], [4.86, 6.13, 23.59], [3.19, 6.57, 23.85], [5.58, 2.26, 6.65], [7.08, 2.62, 7.07], [7.66, 4.1, 7.18], [8.03, 1.46, 7.81], [0.03, 1.68, 8.05], [7.28, 5.22, 8.33], [5.59, 0.19, 8.62], [5.07, 2.77, 9.28], [9.69, 4.31, 9.73], [8.02, 4.71, 9.79], [5.6, 4.51, 11.27], [7.27, 4.88, 11.34], [7.53, 1.17, 11.87], [8.02, 3.77, 12.43], [9.7, 4.01, 12.74], [7.27, 2.33, 12.98], [5.6, 2.56, 13.3], [5.1, 5.16, 13.86], [9.7, 1.45, 14.39], [8.02, 1.84, 14.46], [5.6, 1.61, 15.93], [7.27, 1.99, 16.0], [7.53, 3.5, 16.54], [8.02, 0.89, 17.1], [9.7, 1.12, 17.41], [7.27, 4.66, 17.65], [5.6, 4.89, 17.97], [5.1, 2.27, 18.53], [0.01, 3.79, 19.06], [8.03, 4.17, 19.13], [5.64, 3.85, 20.57], [7.28, 4.3, 20.67], [7.49, 0.63, 21.25], [8.01, 3.22, 21.81], [9.68, 3.47, 22.07], [7.34, 1.74, 22.44], [5.65, 2.0, 22.82], [5.17, 4.62, 23.06], [0.23, 0.85, 23.56], [8.25, 1.24, 23.79], [5.58, 7.48, 6.65], [7.08, 7.84, 7.07], [7.66, 9.32, 7.18], [8.03, 6.68, 7.81], [0.03, 6.9, 8.05], [7.28, 0.01, 8.33], [5.59, 5.41, 8.62], [5.07, 7.99, 9.28], [9.69, 9.53, 9.73], [8.02, 9.93, 9.79], [5.6, 9.72, 11.27], [7.27, 10.1, 11.34], [7.53, 6.39, 11.87], [8.02, 8.99, 12.43], [9.7, 9.22, 12.74], [7.27, 7.55, 12.98], [5.6, 7.78, 13.3], [5.1, 10.38, 13.86], [9.7, 6.67, 14.39], [8.02, 7.06, 14.46], [5.6, 6.82, 15.93], [7.27, 7.21, 16.0], [7.53, 8.72, 16.54], [8.02, 6.1, 17.1], [9.7, 6.34, 17.41], [7.27, 9.88, 17.65], [5.6, 10.11, 17.97], [5.1, 7.49, 18.53], [9.69, 8.99, 19.04], [8.02, 9.4, 19.14], [5.57, 9.23, 20.62], [7.27, 9.57, 20.68], [7.5, 5.82, 21.21], [8.03, 8.44, 21.77], [0.02, 8.58, 22.04], [7.25, 7.0, 22.3], [5.57, 7.26, 22.51], [4.99, 9.79, 23.34], [9.52, 6.1, 23.96], [7.87, 6.56, 23.84], [9.05, 6.28, 36.55], [2.26, 5.22, 36.3], [0.32, 4.18, 34.98], [1.29, 7.31, 34.97], [2.26, 5.22, 33.39], [9.05, 6.27, 33.35], [1.29, 7.31, 31.79], [0.32, 4.18, 31.79], [9.06, 6.27, 30.22], [2.25, 5.22, 30.23], [0.31, 4.2, 28.63], [1.3, 7.34, 28.61], [2.24, 5.16, 27.09], [9.1, 6.25, 26.97], [1.66, 7.35, 25.21], [0.39, 4.14, 25.68], [1.29, 2.1, 36.55], [4.2, 1.04, 36.3], [2.26, 0.01, 34.98], [3.23, 3.14, 34.97], [4.2, 1.05, 33.39], [1.29, 2.09, 33.35], [3.23, 3.14, 31.79], [2.26, 0.01, 31.79], [1.29, 2.09, 30.22], [4.19, 1.05, 30.22], [2.23, 0.04, 28.58], [3.24, 3.11, 28.65], [4.23, 1.04, 26.94], [1.29, 2.11, 27.06], [3.22, 3.05, 25.32], [2.09, 0.3, 25.42], [5.17, 4.19, 36.55], [8.08, 3.13, 36.3], [6.14, 2.09, 34.98], [7.11, 5.22, 34.97], [8.07, 3.14, 33.39], [5.17, 4.18, 33.35], [7.11, 5.22, 31.79], [6.14, 2.09, 31.79], [5.17, 4.17, 30.23], [8.07, 3.14, 30.22], [6.12, 2.08, 28.63], [7.12, 5.23, 28.64], [8.07, 3.25, 27.07], [5.15, 4.14, 27.07], [6.93, 5.38, 25.33], [6.15, 2.12, 25.61], [7.11, 0.01, 36.55], [0.32, 9.39, 36.3], [8.08, 8.35, 34.98], [9.05, 1.05, 34.97], [0.32, 9.4, 33.39], [7.11, 0.01, 33.35], [9.05, 1.05, 31.79], [8.08, 8.35, 31.79], [7.11, 10.43, 30.22], [0.33, 9.39, 30.21], [8.12, 8.32, 28.59], [9.02, 1.02, 28.67], [0.28, 9.35, 26.97], [7.06, 10.38, 27.09], [8.84, 1.13, 25.67], [8.02, 8.16, 25.61], [3.23, 8.36, 36.55], [6.14, 7.31, 36.3], [4.2, 6.27, 34.98], [5.17, 9.4, 34.97], [6.14, 7.31, 33.39], [3.23, 8.35, 33.35], [5.17, 9.4, 31.79], [4.2, 6.27, 31.79], [3.22, 8.37, 30.22], [6.15, 7.31, 30.23], [4.2, 6.27, 28.68], [5.15, 9.42, 28.64], [6.17, 7.32, 27.12], [3.2, 8.47, 27.06], [5.21, 9.26, 25.42], [4.14, 6.32, 25.85]], "relaxed_positions_A": [[0.73, 2.26, 6.65], [2.23, 2.62, 7.07], [2.81, 4.1, 7.18], [3.18, 1.46, 7.81], [4.88, 1.68, 8.05], [2.43, 5.22, 8.33], [0.75, 0.19, 8.62], [0.22, 2.77, 9.28], [4.85, 4.31, 9.73], [3.17, 4.71, 9.79], [0.75, 4.51, 11.27], [2.42, 4.88, 11.34], [2.68, 1.17, 11.87], [3.17, 3.77, 12.43], [4.85, 4.01, 12.74], [2.42, 2.33, 12.98], [0.75, 2.56, 13.3], [0.25, 5.16, 13.86], [4.85, 1.45, 14.39], [3.17, 1.84, 14.46], [0.75, 1.61, 15.93], [2.42, 1.99, 16.0], [2.68, 3.5, 16.54], [3.17, 0.89, 17.1], [4.85, 1.12, 17.41], [2.42, 4.66, 17.65], [0.75, 4.89, 17.97], [0.25, 2.27, 18.53], [4.85, 3.78, 19.05], [3.18, 4.19, 19.13], [0.74, 4.01, 20.62], [2.43, 4.35, 20.68], [2.71, 0.59, 21.18], [3.22, 3.21, 21.72], [4.9, 3.37, 22.03], [2.44, 1.78, 22.25], [0.78, 2.02, 22.48], [0.17, 4.55, 23.33], [4.73, 0.95, 23.97], [3.08, 1.41, 23.81], [0.73, 7.48, 6.65], [2.23, 7.84, 7.07], [2.81, 9.32, 7.18], [3.18, 6.68, 7.81], [4.88, 6.9, 8.05], [2.43, 0.01, 8.33], [0.75, 5.41, 8.62], [0.22, 7.99, 9.28], [4.85, 9.53, 9.73], [3.17, 9.93, 9.79], [0.75, 9.72, 11.27], [2.42, 10.1, 11.34], [2.68, 6.39, 11.87], [3.17, 8.99, 12.43], [4.85, 9.22, 12.74], [2.42, 7.55, 12.98], [0.75, 7.78, 13.3], [0.25, 10.38, 13.86], [4.85, 6.67, 14.39], [3.17, 7.06, 14.46], [0.75, 6.82, 15.93], [2.42, 7.21, 16.0], [2.68, 8.72, 16.54], [3.17, 6.1, 17.1], [4.85, 6.34, 17.41], [2.42, 9.88, 17.65], [0.75, 10.11, 17.97], [0.25, 7.49, 18.53], [4.85, 9.01, 19.07], [3.17, 9.37, 19.12], [0.76, 9.06, 20.57], [2.41, 9.51, 20.66], [2.66, 5.83, 21.28], [3.14, 8.43, 21.8], [4.8, 8.7, 22.08], [2.41, 6.97, 22.42], [0.73, 7.2, 22.8], [0.42, 9.82, 23.01], [4.88, 6.11, 23.6], [3.2, 6.56, 23.88], [5.58, 2.26, 6.65], [7.08, 2.62, 7.07], [7.66, 4.1, 7.18], [8.03, 1.46, 7.81], [0.03, 1.68, 8.05], [7.28, 5.22, 8.33], [5.59, 0.19, 8.62], [5.07, 2.77, 9.28], [9.69, 4.31, 9.73], [8.02, 4.71, 9.79], [5.6, 4.51, 11.27], [7.27, 4.88, 11.34], [7.53, 1.17, 11.87], [8.02, 3.77, 12.43], [9.7, 4.01, 12.74], [7.27, 2.33, 12.98], [5.6, 2.56, 13.3], [5.1, 5.16, 13.86], [9.7, 1.45, 14.39], [8.02, 1.84, 14.46], [5.6, 1.61, 15.93], [7.27, 1.99, 16.0], [7.53, 3.5, 16.54], [8.02, 0.89, 17.1], [9.7, 1.12, 17.41], [7.27, 4.66, 17.65], [5.6, 4.89, 17.97], [5.1, 2.27, 18.53], [0.0, 3.79, 19.07], [8.03, 4.17, 19.12], [5.64, 3.86, 20.57], [7.29, 4.29, 20.67], [7.52, 0.62, 21.27], [8.02, 3.21, 21.79], [9.68, 3.46, 22.09], [7.34, 1.74, 22.45], [5.64, 1.99, 22.79], [5.16, 4.61, 23.04], [0.21, 0.86, 23.63], [8.21, 1.29, 23.84], [5.58, 7.48, 6.65], [7.08, 7.84, 7.07], [7.66, 9.32, 7.18], [8.03, 6.68, 7.81], [0.03, 6.9, 8.05], [7.28, 0.01, 8.33], [5.59, 5.41, 8.62], [5.07, 7.99, 9.28], [9.69, 9.53, 9.73], [8.02, 9.93, 9.79], [5.6, 9.72, 11.27], [7.27, 10.1, 11.34], [7.53, 6.39, 11.87], [8.02, 8.99, 12.43], [9.7, 9.22, 12.74], [7.27, 7.55, 12.98], [5.6, 7.78, 13.3], [5.1, 10.38, 13.86], [9.7, 6.67, 14.39], [8.02, 7.06, 14.46], [5.6, 6.82, 15.93], [7.27, 7.21, 16.0], [7.53, 8.72, 16.54], [8.02, 6.1, 17.1], [9.7, 6.34, 17.41], [7.27, 9.88, 17.65], [5.6, 10.11, 17.97], [5.1, 7.49, 18.53], [9.69, 8.99, 19.05], [8.01, 9.4, 19.14], [5.57, 9.23, 20.63], [7.27, 9.56, 20.69], [7.53, 5.81, 21.22], [8.03, 8.42, 21.76], [0.01, 8.59, 22.05], [7.25, 6.98, 22.31], [5.57, 7.24, 22.5], [5.02, 9.77, 23.36], [9.53, 6.11, 23.97], [7.87, 6.54, 23.86], [9.06, 6.27, 36.6], [2.27, 5.21, 36.35], [0.33, 4.18, 35.02], [1.3, 7.31, 35.01], [2.27, 5.22, 33.44], [9.06, 6.26, 33.4], [1.3, 7.31, 31.84], [0.33, 4.18, 31.84], [9.07, 6.27, 30.25], [2.27, 5.21, 30.29], [0.33, 4.2, 28.67], [1.32, 7.33, 28.65], [2.24, 5.16, 27.13], [9.11, 6.25, 27.05], [1.65, 7.28, 25.29], [0.34, 4.14, 25.73], [1.3, 2.1, 36.6], [4.21, 1.04, 36.35], [2.27, 0.0, 35.02], [3.24, 3.13, 35.01], [4.21, 1.04, 33.44], [1.3, 2.09, 33.4], [3.24, 3.13, 31.84], [2.27, 0.0, 31.84], [1.31, 2.09, 30.26], [4.2, 1.05, 30.27], [2.24, 0.05, 28.6], [3.26, 3.12, 28.67], [4.28, 1.03, 26.96], [1.27, 2.12, 27.11], [3.28, 3.0, 25.39], [2.15, 0.34, 25.48], [5.18, 4.18, 36.6], [8.09, 3.13, 36.35], [6.15, 2.09, 35.02], [7.12, 5.22, 35.01], [8.09, 3.13, 33.44], [5.18, 4.18, 33.4], [7.12, 5.22, 31.84], [6.15, 2.09, 31.84], [5.18, 4.15, 30.28], [8.09, 3.13, 30.3], [6.16, 2.07, 28.68], [7.11, 5.22, 28.68], [8.05, 3.29, 27.12], [5.15, 4.16, 27.12], [6.9, 5.43, 25.4], [6.14, 2.24, 25.57], [7.12, 0.01, 36.6], [0.33, 9.39, 36.35], [8.09, 8.35, 35.02], [9.06, 1.04, 35.01], [0.33, 9.39, 33.44], [7.12, 0.0, 33.4], [9.06, 1.05, 31.84], [8.09, 8.35, 31.84], [7.12, 10.43, 30.28], [0.35, 9.38, 30.28], [8.15, 8.31, 28.67], [9.04, 1.02, 28.7], [0.29, 9.35, 27.0], [7.09, 10.33, 27.15], [8.8, 1.16, 25.75], [8.01, 8.17, 25.72], [3.24, 8.36, 36.6], [6.15, 7.3, 36.35], [4.21, 6.26, 35.02], [5.18, 9.39, 35.01], [6.15, 7.31, 33.44], [3.24, 8.35, 33.4], [5.18, 9.39, 31.84], [4.21, 6.26, 31.84], [3.24, 8.37, 30.25], [6.16, 7.31, 30.31], [4.21, 6.24, 28.73], [5.16, 9.43, 28.66], [6.18, 7.32, 27.22], [3.21, 8.46, 27.12], [5.2, 9.22, 25.45], [4.12, 6.38, 25.83]], "largest_force_eV_per_A": 0.052}, "run_times": ["structure search with the learned potential PET-MAD and D3 (240 atoms): 628 s on 16 vCPUs (AMD EPYC).", "r²SCAN+rVV10 potentials and edges of a bulk crystal in our DFT code (10 atoms): 12 s on 16 vCPUs (AMD EPYC).", "HSE06 band edges of a bulk crystal in our DFT code (10 atoms): 7 s on 16 vCPUs (AMD EPYC).", "r²SCAN+rVV10 relaxation of a slab in our DFT code, 3 runs (80 to 240 atoms): 104 to 1,098 s each on 16 vCPUs (Intel Xeon).", "r²SCAN+rVV10 single point of a slab in our DFT code (240 atoms): 441 s on 60 vCPUs (Intel Xeon).", "r²SCAN+rVV10 single point of a slab in our DFT code, 2 runs (80 to 160 atoms): 107 to 183 s each on 16 vCPUs (Intel Xeon)."]}